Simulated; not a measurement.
{"material": "I4₁/amd YSi₂(103) on Pmc2₁ AlGaN₂(100) [wurtzite (11-20)]", "family": "metals on semiconductors and insulators", "design": {"substrate": "AlGaN2", "film": "YSi2", "fit": 1}, "method": "One abrupt interface between two stoichiometric slabs in vacuum, at 0 K, with the film strained to the substrate. Indices are on the axes of each space group's standard setting. Each crystal was relaxed beforehand in r²SCAN+rVV10 in VASP. The learned potential PET-MAD ranked its faces and endings, and with D3 chose the arrangement, and but for magnetic metals and some other magnets set the film's thinning and inner displacements and each slab's far face, which DFT holds as they are. r²SCAN+rVV10 in our DFT code (PAW, 480 eV, dipole correction) relaxed up to 6 Å on each side of the interface, and the same atoms of each slab alone, for up to three pairs of endings. The values are those of the pair with the highest work of separation less the cost of its two cuts, which is the potential's less what the bare slabs gain in DFT. Band edges are those of the unstrained bulk crystals in HSE06, plus any spin–orbit shift from r²SCAN in VASP, lined up by the atoms' potentials in each slab's middle, and followed to the interface along any field there.", "check_against_measurements": {"summary": "The barriers were compared with published measurements on 249 pairs, whatever face was measured and with a pair's two barriers related by its measured gap, and were 0.45 eV off for electrons and 0.53 for holes (root mean square), with the largest misses on wide gaps. Their differences between two substrates under one metal beat predicting none, though for electrons only narrowly without the gaps of over 5 eV, but those between two metals on one substrate didn't: they were 0.44 eV off against 0.38, though 70% of those measured at 0.2 eV or more had the right sign. The works were compared with those of 62 pairs, mostly from liquid drops on ceramics or glass and then raised by 28% (the median by which the solid metals' calculated surface energies exceed their liquids' measured surface tensions), and were 0.76 J/m² too high on average, most of all on nitrides, SiC and diamond, and their differences were worse than predicting none (1.04 against 0.54 J/m²). The dipole is unchecked. Where two metals' barriers were calculated to differ by 0.65 eV or more, the measured difference was typically a third of that, so a ranking of metals is the calculation's, and may not hold in real contacts. The 25 electron barriers that were calculated at 0.6 eV or less, with 1.5 eV or more for holes, were 0.5 eV too low on average. About a fifth of the library was added after this comparison: most of its magnets, ordered alloys and semimetals, every crystal of over 24 atoms, and those with Pr, Nd or a noble gas. Eleven electron barriers with those metals, seven of them Cr's, were then 0.77 eV off, or 0.43 without Cr on BN, which was 2.2 eV too low. Three more were stopped unfinished.", "properties": {"electron barrier": {"bar": "missed, with an error in a change of substrate of 0.63 eV, against a bar of 0.40 and 1.31 for predicting no change", "least_change_taken_as_resolved": "0.65 eV"}, "hole barrier": {"bar": "missed, with an error in a change of substrate of 0.80 eV, against a bar of 0.40 and 1.71 for predicting no change", "least_change_taken_as_resolved": "0.8 eV"}}, "failed": {"a barrier's change between two metals on one substrate": "an error of 0.44 eV, against a bar of 0.40 and 0.38 for predicting no change", "work of separation": "an error in a change of 1.04 J/m², against a bar of 0.45 and 0.54 for predicting no change"}}, "known_limit": "Against measurements of liquid metals on crystals with a gap, this method's works of separation did worse than predicting no change. They are those of ideal, clean faces, and can be many times the measured ones, above all on diamond, SiC and nitrides.", "warnings": ["Under this face, AlGaN₂'s ordered cell has planes with unlike shares of Ga and Al, where a random alloy's are alike. So its bare levels and the values belong to this ordering and ending, and needn't be the alloy's.", "AlGaN₂ is a small ordered cell, which stands for a crystal whose mixed atoms are usually disordered. Its gap and band edges may differ from a random one's by a few tenths of an eV.", "Nothing tests how far the two crystals would react in time, or whether this interface could be grown. Other faces, endings or oxygen contents can give very different values."], "caution": "Some of these results are doubtful; see the notes after them.", "substrate": {"formula": "AlGaN2", "space_group": "Pmc2_1", "lattice_lengths_A": [3.141, 5.435, 5.088], "face": "(100)", "cells_in_the_ending": 1, "outer_planes_before_relaxing": "Ga₂N₂, Al₂N₂ at 1.6 Å", "on_the_relaxed_bare_face": "each element's outermost atom lies at a depth of 0.0 Å for N, 0.2 Å for Ga and 1.5 Å for Al", "hse06_gap_eV": 4.39, "r2scan_rvv10_gap_without_spin_orbit_coupling_eV": 3.55, "spin_orbit_coupling_included": true, "bare_ionisation_energy_eV": 6.97, "bare_electron_affinity_eV": 2.58}, "film": {"formula": "YSi2", "space_group": "I4_1/amd", "lattice_lengths_A": [3.953, 3.953, 14.593], "face": "(103)", "cells_in_the_ending": 1, "outer_planes_before_relaxing": "Si, YSi at 0.8 Å, YSi at 1.6 Å, Si at 2.3 Å", "on_the_relaxed_bare_face": "each element's outermost atom lies at a depth of 0.0 Å for Si and 0.8 Å for Y", "note": "The lattice lengths are the unstrained crystal's, and the bare levels the strained film's.", "bare_work_function_eV": 4.33}, "fit": "3 cells of YSi₂(103) on 4 of AlGaN₂(100), with [33-1] along [010], in 110.6 Å² and 264 atoms; the film is strained by +3.9% and −4.5% in the plane and +1.0% along its normal", "values": {"electron_barrier_eV": 1.54, "hole_barrier_eV": 2.85, "work_of_separation_J_per_m2": 1.71, "shortest_distance_across_A": 1.78, "interface_dipole_eV": 0.21}, "standard_errors": {}, "definitions": {"electron_barrier_eV": "The substrate's conduction edge less the Fermi level.", "hole_barrier_eV": "The Fermi level less the substrate's valence edge.", "work_of_separation_J_per_m2": "The energy to part the interface into two relaxed slabs, with the film still strained.", "shortest_distance_across_A": "The shortest distance between an atom of the substrate and one of the film.", "interface_dipole_eV": "How far joining raises the film's levels against the substrate's, from where a common vacuum level puts them."}, "search": ["the learned potential PET-MAD, with D3's dispersion, relaxed 32 placings of 2 pairs of endings, and has a work of separation of 1.83 J/m² for this one", "AlGaN₂ ends, before relaxing and in one cell of its face, in Ga₂N₂, Al₂N₂ at 1.6 Å", "YSi₂ ends, before relaxing and in one cell of its face, in Si, YSi at 0.8 Å, YSi at 1.6 Å, Si at 2.3 Å", "AlGaN₂'s indices are on its ordered cell's axes, and its (100) is the (11-20) face of its parent wurtzite"], "other_endings": ["in the same DFT with AlGaN₂ ending in Al₂N₂, Ga₂N₂ at 1.6 Å, which ranks 0.25 J/m² behind: electron barrier 1.44 eV, hole barrier 2.95 eV, dipole +0.59 eV and work of separation 1.46 J/m², with a bare ionisation energy of 6.69 eV for AlGaN₂ and Si–N nearest across (its joined cell's furthest atom, of Si, moved 1.60 Å; less sure, for a rearranged joined cell and the start of a reaction or of mixing)"], "bonding": "shortest distance across 1.78 Å (Si–N, the film's atom first); contacts within 1.17 times their covalent radii and 0.7 Å of both atoms' shortest: Si–N 5.4 per nm² at 1.78–1.90 Å, Y–N 1.8 per nm² at 2.33–2.34 Å, Si–Ga 2.7 per nm² at 2.35–2.52 Å, Y–Ga 4.5 per nm² at 2.84–3.13 Å", "structure": {"cell_A": [[0.0, 10.87, 0.0], [-10.175, -5.435, 0.0], [0.0, 0.0, 43.2]], "symbols": "Al Al N N Ga Ga N N Al Al N N Ga Ga N N Al Al N N Ga Ga N N Al Al N N Ga Ga N N Al Al N N Ga Ga N N Al Al N N Ga Ga N N Al Al N N Ga Ga N N Al Al N N Ga Ga N N Al Al N N Ga Ga N N Al Al N N Ga Ga N N Al Al N N Ga Ga N N Al Al N N Ga Ga N N Al Al N N Ga Ga N N Al Al N N Ga Ga N N Al Al N N Ga Ga N N Al Al N N Ga Ga N N Al Al N N Ga Ga N N Al Al N N Ga Ga N N Al Al N N Ga Ga N N Al Al N N Ga Ga N N Al Al N N Ga Ga N N Al Al N N Ga Ga N N Al Al N N Ga Ga N N Al Al N N Ga Ga N N Si Si Y Y Si Si Si Si Y Y Si Si Si Si Y Y Si Si Si Si Y Y Si Si Si Si Y Y Si Si Si Si Y Y Si Si Si Si Y Y Si Si Si Si Y Y Si Si Si Si Y Y Si Si Si Si Y Y Si Si Si Si Y Y Si Si Si Si Y Y Si Si", "substrate_atoms": 192, "positions_from_the_learned_potential_A": [[-2.64, 3.44, 6.73], [-0.09, 1.99, 6.73], [-4.4, 3.59, 6.51], [-1.85, 1.84, 6.51], [-10.17, -0.9, 8.03], [-2.53, 0.9, 8.03], [-1.95, 4.5, 8.08], [-4.49, 0.94, 8.08], [-2.54, 3.61, 9.67], [-10.17, -3.62, 9.67], [-4.44, 3.59, 9.65], [-1.89, 1.84, 9.65], [-10.17, -0.91, 11.22], [-2.54, 0.91, 11.22], [-1.96, 4.49, 11.23], [-4.5, 0.94, 11.23], [-2.54, 3.62, 12.79], [-0.0, 1.82, 12.79], [-4.43, 3.58, 12.79], [-1.89, 1.85, 12.79], [-0.0, 4.52, 14.36], [-2.55, 0.92, 14.36], [-1.96, 4.49, 14.36], [-4.51, 0.94, 14.36], [-2.54, 3.62, 15.93], [-0.0, 1.82, 15.93], [-4.43, 3.58, 15.93], [-1.89, 1.85, 15.93], [-0.0, 4.52, 17.5], [-2.55, 0.92, 17.5], [-1.96, 4.49, 17.5], [-4.51, 0.94, 17.5], [-2.54, 3.61, 19.06], [-10.17, -3.62, 19.08], [-4.43, 3.58, 19.07], [-1.88, 1.85, 19.09], [-10.18, -0.94, 20.65], [-2.54, 0.91, 20.64], [-1.96, 4.49, 20.65], [-4.49, 0.94, 20.63], [-2.53, 3.59, 22.18], [-10.12, -3.66, 22.3], [-4.42, 3.56, 22.14], [-1.84, 1.83, 22.27], [-10.07, -1.0, 23.91], [-2.56, 0.93, 23.77], [-2.04, 4.46, 23.81], [-4.49, 0.94, 23.77], [-2.64, 8.88, 6.73], [-0.09, 7.43, 6.73], [-4.4, -1.84, 6.51], [-1.85, 7.28, 6.51], [-10.17, 4.53, 8.03], [-2.53, 6.33, 8.03], [-1.95, -0.94, 8.08], [-4.49, 6.37, 8.08], [-2.54, 9.05, 9.67], [-10.17, 1.82, 9.67], [-4.44, -1.84, 9.65], [-1.89, 7.28, 9.65], [-10.17, 4.52, 11.22], [-2.54, 6.35, 11.22], [-1.96, -0.94, 11.23], [-4.5, 6.38, 11.23], [-2.54, 9.05, 12.79], [-0.0, 7.25, 12.79], [-4.43, -1.85, 12.79], [-1.89, 7.29, 12.79], [-0.0, 9.95, 14.36], [-2.55, 6.35, 14.36], [-1.96, -0.94, 14.36], [-4.51, 6.38, 14.36], [-2.54, 9.05, 15.93], [-0.0, 7.25, 15.93], [-4.43, -1.85, 15.93], [-1.89, 7.29, 15.93], [-0.0, 9.95, 17.5], [-2.55, 6.35, 17.5], [-1.96, -0.94, 17.5], [-4.51, 6.38, 17.5], [-2.55, 9.06, 19.07], [-0.01, 7.25, 19.05], [-4.44, -1.85, 19.09], [-1.9, 7.29, 19.07], [-0.01, 9.97, 20.64], [-2.57, 6.34, 20.6], [-1.97, -0.94, 20.66], [-4.52, 6.39, 20.61], [-2.6, 9.06, 22.2], [-0.06, 7.25, 22.09], [-4.48, -1.81, 22.26], [-1.93, 7.3, 22.17], [-10.13, 4.27, 23.88], [-2.51, 6.41, 23.78], [-1.97, -0.94, 23.78], [-4.49, 6.39, 23.64], [-7.73, -1.99, 6.73], [-5.18, 7.43, 6.73], [-9.49, -1.84, 6.51], [-6.94, -3.59, 6.51], [-5.08, -0.9, 8.03], [-7.62, 6.33, 8.03], [-7.04, -0.94, 8.08], [-9.58, -4.5, 8.08], [-7.63, -1.82, 9.67], [-5.09, 7.25, 9.67], [-9.53, -1.84, 9.65], [-6.98, -3.59, 9.65], [-5.08, -0.91, 11.22], [-7.63, 6.35, 11.22], [-7.04, -0.94, 11.23], [-9.59, -4.5, 11.23], [-7.63, -1.82, 12.79], [-5.09, 7.25, 12.79], [-9.52, -1.85, 12.79], [-6.98, -3.58, 12.79], [-5.09, -0.92, 14.36], [-7.63, 6.35, 14.36], [-7.05, -0.94, 14.36], [-9.6, -4.49, 14.36], [-7.63, -1.82, 15.93], [-5.09, 7.25, 15.93], [-9.52, -1.85, 15.93], [-6.98, -3.58, 15.93], [-5.09, -0.92, 17.5], [-7.63, 6.35, 17.5], [-7.05, -0.94, 17.5], [-9.6, -4.49, 17.5], [-7.64, -1.82, 19.07], [-5.1, 7.26, 19.05], [-9.53, -1.86, 19.09], [-6.99, -3.58, 19.08], [-5.11, -0.89, 20.63], [-7.65, 6.37, 20.65], [-7.06, -0.96, 20.66], [-9.6, -4.49, 20.69], [-7.65, -1.77, 22.27], [-5.11, 7.3, 22.14], [-9.53, -1.87, 22.26], [-7.0, -3.57, 22.26], [-5.2, -0.85, 23.78], [-7.46, 6.32, 23.87], [-7.14, -0.75, 23.78], [-9.47, -4.64, 23.88], [-7.73, 3.44, 6.73], [-5.18, 1.99, 6.73], [-9.49, 3.59, 6.51], [-6.94, 1.84, 6.51], [-5.08, 4.53, 8.03], [-7.62, 0.9, 8.03], [-7.04, 4.5, 8.08], [-9.58, 0.94, 8.08], [-7.63, 3.61, 9.67], [-5.09, 1.82, 9.67], [-9.53, 3.59, 9.65], [-6.98, 1.84, 9.65], [-5.08, 4.52, 11.22], [-7.63, 0.91, 11.22], [-7.04, 4.49, 11.23], [-9.59, 0.94, 11.23], [-7.63, 3.62, 12.79], [-5.09, 1.82, 12.79], [-9.52, 3.58, 12.79], [-6.98, 1.85, 12.79], [-5.09, 4.52, 14.36], [-7.63, 0.92, 14.36], [-7.05, 4.49, 14.36], [-9.6, 0.94, 14.36], [-7.63, 3.62, 15.93], [-5.09, 1.82, 15.93], [-9.52, 3.58, 15.93], [-6.98, 1.85, 15.93], [-5.09, 4.52, 17.5], [-7.63, 0.92, 17.5], [-7.05, 4.49, 17.5], [-9.6, 0.94, 17.5], [-7.64, 3.62, 19.06], [-5.08, 1.82, 19.06], [-9.53, 3.59, 19.09], [-6.98, 1.86, 19.06], [-5.09, 4.53, 20.6], [-7.64, 0.89, 20.59], [-7.05, 4.52, 20.63], [-9.6, 0.92, 20.61], [-7.63, 3.61, 22.14], [-5.08, 1.8, 22.19], [-9.52, 3.56, 22.2], [-6.97, 1.88, 22.11], [-5.04, 4.45, 23.71], [-7.71, 1.12, 23.68], [-6.98, 4.36, 23.8], [-9.71, 0.93, 23.66], [-6.2, 4.34, 36.69], [-3.88, 0.84, 36.15], [-5.59, 7.08, 35.86], [-3.47, 3.64, 35.22], [-1.7, 0.88, 35.27], [-6.36, 4.68, 34.42], [-7.56, 6.63, 33.66], [-5.37, 3.18, 32.92], [-3.65, 0.43, 32.91], [-4.85, 5.95, 32.09], [-3.16, 3.19, 32.11], [-7.73, -3.86, 31.39], [-2.15, 1.66, 30.62], [-6.7, 5.48, 29.92], [-5.09, 2.72, 29.86], [-6.21, -2.61, 29.05], [-4.49, 5.48, 29.04], [-2.41, 1.99, 28.32], [-3.52, 3.96, 27.46], [-8.18, -3.21, 26.92], [-6.53, 5.15, 26.93], [-4.4, 1.49, 26.03], [-5.26, 7.0, 25.12], [-3.2, 3.9, 25.08], [-2.8, 6.15, 36.69], [-0.49, 2.66, 36.15], [-2.2, 8.9, 35.86], [-0.07, 5.45, 35.22], [-8.48, -2.74, 35.27], [-2.97, 6.49, 34.42], [-4.17, 8.44, 33.66], [-1.97, 4.99, 32.92], [-0.26, 2.24, 32.91], [-1.46, 7.76, 32.09], [-9.94, -0.44, 32.11], [-4.34, -2.05, 31.39], [-8.93, -1.97, 30.62], [-3.27, 7.28, 29.85], [-1.64, 4.51, 29.83], [-2.88, -0.83, 29.09], [-1.0, 7.21, 28.96], [-9.14, -1.55, 28.37], [-0.0, 5.93, 27.15], [-4.64, -1.8, 26.14], [-2.9, 6.75, 26.86], [-0.81, 3.27, 26.33], [-2.34, 9.4, 25.46], [-0.39, 7.15, 25.0], [-9.59, 2.53, 36.69], [-7.27, -0.97, 36.15], [-8.98, 5.27, 35.86], [-6.86, 1.83, 35.22], [-5.09, -0.93, 35.27], [-9.75, 2.87, 34.42], [-0.78, 10.26, 33.66], [-8.76, 1.37, 32.92], [-7.04, -1.38, 32.91], [-8.24, 4.14, 32.09], [-6.55, 1.37, 32.11], [-0.95, -0.24, 31.39], [-5.54, -0.16, 30.62], [-10.13, 3.63, 29.9], [-8.42, 0.9, 29.84], [-9.67, -4.43, 29.18], [-7.89, 3.67, 29.06], [-5.79, 0.26, 28.33], [-6.96, 2.18, 27.38], [-1.5, 0.43, 26.69], [-9.87, 3.52, 26.93], [-7.53, -0.6, 26.04], [-9.51, -4.72, 25.68], [-7.55, 3.13, 25.09]], "relaxed_positions_A": [[-2.64, 3.44, 6.73], [-0.09, 1.99, 6.73], [-4.4, 3.59, 6.51], [-1.85, 1.84, 6.51], [-10.17, -0.9, 8.03], [-2.53, 0.9, 8.03], [-1.95, 4.5, 8.08], [-4.49, 0.94, 8.08], [-2.54, 3.61, 9.67], [-10.17, -3.62, 9.67], [-4.44, 3.59, 9.65], [-1.89, 1.84, 9.65], [-10.17, -0.91, 11.22], [-2.54, 0.91, 11.22], [-1.96, 4.49, 11.23], [-4.5, 0.94, 11.23], [-2.54, 3.62, 12.79], [-0.0, 1.82, 12.79], [-4.43, 3.58, 12.79], [-1.89, 1.85, 12.79], [-0.0, 4.52, 14.36], [-2.55, 0.92, 14.36], [-1.96, 4.49, 14.36], [-4.51, 0.94, 14.36], [-2.54, 3.62, 15.93], [-0.0, 1.82, 15.93], [-4.43, 3.58, 15.93], [-1.89, 1.85, 15.93], [-0.0, 4.52, 17.5], [-2.55, 0.92, 17.5], [-1.96, 4.49, 17.5], [-4.51, 0.94, 17.5], [-2.54, 3.61, 19.07], [-10.17, -3.62, 19.1], [-4.43, 3.59, 19.06], [-1.88, 1.84, 19.09], [-10.17, -0.94, 20.66], [-2.53, 0.91, 20.67], [-1.95, 4.49, 20.65], [-4.49, 0.94, 20.63], [-2.52, 3.58, 22.2], [-10.11, -3.65, 22.32], [-4.4, 3.56, 22.13], [-1.83, 1.83, 22.27], [-10.03, -1.01, 23.93], [-2.53, 0.94, 23.82], [-2.02, 4.44, 23.81], [-4.47, 0.96, 23.76], [-2.64, 8.88, 6.73], [-0.09, 7.43, 6.73], [-4.4, -1.84, 6.51], [-1.85, 7.28, 6.51], [-10.17, 4.53, 8.03], [-2.53, 6.33, 8.03], [-1.95, -0.94, 8.08], [-4.49, 6.37, 8.08], [-2.54, 9.05, 9.67], [-10.17, 1.82, 9.67], [-4.44, -1.84, 9.65], [-1.89, 7.28, 9.65], [-10.17, 4.52, 11.22], [-2.54, 6.35, 11.22], [-1.96, -0.94, 11.23], [-4.5, 6.38, 11.23], [-2.54, 9.05, 12.79], [-0.0, 7.25, 12.79], [-4.43, -1.85, 12.79], [-1.89, 7.29, 12.79], [-0.0, 9.95, 14.36], [-2.55, 6.35, 14.36], [-1.96, -0.94, 14.36], [-4.51, 6.38, 14.36], [-2.54, 9.05, 15.93], [-0.0, 7.25, 15.93], [-4.43, -1.85, 15.93], [-1.89, 7.29, 15.93], [-0.0, 9.95, 17.5], [-2.55, 6.35, 17.5], [-1.96, -0.94, 17.5], [-4.51, 6.38, 17.5], [-2.55, 9.06, 19.08], [-0.01, 7.25, 19.06], [-4.44, -1.84, 19.08], [-1.89, 7.29, 19.07], [-0.01, 9.97, 20.66], [-2.57, 6.34, 20.62], [-1.96, -0.94, 20.66], [-4.52, 6.39, 20.61], [-2.58, 9.06, 22.23], [-0.04, 7.25, 22.12], [-4.47, -1.81, 22.26], [-1.92, 7.3, 22.16], [-10.1, 4.27, 23.92], [-2.5, 6.39, 23.8], [-1.94, -0.94, 23.79], [-4.48, 6.39, 23.65], [-7.73, -1.99, 6.73], [-5.18, 7.43, 6.73], [-9.49, -1.84, 6.51], [-6.94, -3.59, 6.51], [-5.08, -0.9, 8.03], [-7.62, 6.33, 8.03], [-7.04, -0.94, 8.08], [-9.58, -4.5, 8.08], [-7.63, -1.82, 9.67], [-5.09, 7.25, 9.67], [-9.53, -1.84, 9.65], [-6.98, -3.59, 9.65], [-5.08, -0.91, 11.22], [-7.63, 6.35, 11.22], [-7.04, -0.94, 11.23], [-9.59, -4.5, 11.23], [-7.63, -1.82, 12.79], [-5.09, 7.25, 12.79], [-9.52, -1.85, 12.79], [-6.98, -3.58, 12.79], [-5.09, -0.92, 14.36], [-7.63, 6.35, 14.36], [-7.05, -0.94, 14.36], [-9.6, -4.49, 14.36], [-7.63, -1.82, 15.93], [-5.09, 7.25, 15.93], [-9.52, -1.85, 15.93], [-6.98, -3.58, 15.93], [-5.09, -0.92, 17.5], [-7.63, 6.35, 17.5], [-7.05, -0.94, 17.5], [-9.6, -4.49, 17.5], [-7.64, -1.82, 19.08], [-5.1, 7.26, 19.06], [-9.52, -1.85, 19.08], [-6.99, -3.58, 19.08], [-5.1, -0.89, 20.65], [-7.64, 6.38, 20.67], [-7.05, -0.95, 20.65], [-9.59, -4.49, 20.69], [-7.63, -1.76, 22.28], [-5.1, 7.3, 22.15], [-9.52, -1.86, 22.24], [-6.98, -3.56, 22.25], [-5.18, -0.85, 23.84], [-7.43, 6.35, 23.91], [-7.12, -0.73, 23.79], [-9.44, -4.6, 23.89], [-7.73, 3.44, 6.73], [-5.18, 1.99, 6.73], [-9.49, 3.59, 6.51], [-6.94, 1.84, 6.51], [-5.08, 4.53, 8.03], [-7.62, 0.9, 8.03], [-7.04, 4.5, 8.08], [-9.58, 0.94, 8.08], [-7.63, 3.61, 9.67], [-5.09, 1.82, 9.67], [-9.53, 3.59, 9.65], [-6.98, 1.84, 9.65], [-5.08, 4.52, 11.22], [-7.63, 0.91, 11.22], [-7.04, 4.49, 11.23], [-9.59, 0.94, 11.23], [-7.63, 3.62, 12.79], [-5.09, 1.82, 12.79], [-9.52, 3.58, 12.79], [-6.98, 1.85, 12.79], [-5.09, 4.52, 14.36], [-7.63, 0.92, 14.36], [-7.05, 4.49, 14.36], [-9.6, 0.94, 14.36], [-7.63, 3.62, 15.93], [-5.09, 1.82, 15.93], [-9.52, 3.58, 15.93], [-6.98, 1.85, 15.93], [-5.09, 4.52, 17.5], [-7.63, 0.92, 17.5], [-7.05, 4.49, 17.5], [-9.6, 0.94, 17.5], [-7.64, 3.63, 19.07], [-5.08, 1.82, 19.07], [-9.53, 3.59, 19.09], [-6.97, 1.86, 19.06], [-5.09, 4.53, 20.61], [-7.64, 0.9, 20.6], [-7.04, 4.53, 20.62], [-9.59, 0.92, 20.61], [-7.62, 3.62, 22.14], [-5.07, 1.8, 22.21], [-9.51, 3.56, 22.21], [-6.96, 1.88, 22.11], [-5.03, 4.44, 23.73], [-7.69, 1.14, 23.72], [-6.97, 4.38, 23.76], [-9.71, 0.93, 23.68], [-6.26, 4.23, 36.74], [-3.94, 0.74, 36.2], [-5.65, 6.98, 35.91], [-3.53, 3.53, 35.27], [-1.76, 0.77, 35.33], [-6.42, 4.58, 34.47], [-7.62, 6.53, 33.72], [-5.43, 3.07, 32.97], [-3.71, 0.32, 32.96], [-4.91, 5.84, 32.14], [-3.22, 3.08, 32.16], [-7.79, -3.97, 31.44], [-2.21, 1.55, 30.68], [-6.77, 5.39, 29.95], [-5.13, 2.6, 29.92], [-6.3, -2.7, 29.16], [-4.55, 5.39, 29.11], [-2.46, 1.92, 28.36], [-3.53, 3.91, 27.49], [-8.23, -3.26, 26.98], [-6.51, 5.03, 26.99], [-4.46, 1.5, 26.03], [-5.3, 6.98, 25.15], [-3.2, 3.97, 25.12], [-2.87, 6.04, 36.74], [-0.55, 2.55, 36.2], [-2.26, 8.79, 35.91], [-0.14, 5.35, 35.27], [-8.54, -2.85, 35.33], [-3.03, 6.39, 34.47], [-4.23, 8.34, 33.72], [-2.04, 4.88, 32.97], [-0.32, 2.13, 32.96], [-1.52, 7.65, 32.14], [-10.01, -0.54, 32.16], [-4.4, -2.16, 31.44], [-8.99, -2.08, 30.68], [-3.32, 7.21, 29.87], [-1.71, 4.4, 29.9], [-2.93, -0.91, 29.17], [-1.06, 7.11, 28.96], [-9.24, -1.6, 28.42], [-0.03, 5.93, 27.11], [-4.59, -1.79, 26.11], [-2.94, 6.71, 26.88], [-0.84, 3.24, 26.31], [-2.29, 9.32, 25.46], [-0.44, 7.13, 25.01], [-9.65, 2.42, 36.74], [-7.34, -1.07, 36.2], [-9.05, 5.17, 35.91], [-6.92, 1.72, 35.27], [-5.15, -1.04, 35.33], [-9.82, 2.76, 34.47], [-0.84, 10.15, 33.72], [-8.82, 1.26, 32.97], [-7.11, -1.49, 32.96], [-8.3, 4.03, 32.14], [-6.61, 1.27, 32.16], [-1.01, -0.35, 31.44], [-5.6, -0.26, 30.68], [-10.18, 3.53, 29.93], [-8.49, 0.79, 29.92], [-9.73, -4.52, 29.24], [-7.94, 3.57, 29.11], [-5.84, 0.13, 28.38], [-6.96, 2.07, 27.46], [-1.5, 0.41, 26.71], [-9.87, 3.48, 26.93], [-7.59, -0.64, 26.08], [-9.5, -4.76, 25.7], [-7.4, 3.12, 25.11]], "largest_force_eV_per_A": 0.054}, "notes_on_the_results": {"warnings": ["The joined cell has rearranged, moving an atom of Si in YSi₂ by 1.4 Å, and another search could end elsewhere.", "The crystals have begun to react or mix, and the values include that. These atoms have lost at least half of their shortest bonds to their own crystal, and are bonded to the other: 1 Si of YSi₂ (from Si to N)."]}, "run_times": ["structure search with the learned potential PET-MAD and D3 (264 atoms): 550 s on 16 vCPUs (Intel Xeon).", "r²SCAN+rVV10 potentials and edges of a bulk crystal in our DFT code (8 atoms): 5 s on 16 vCPUs (AMD EPYC).", "HSE06 band edges of a bulk crystal in our DFT code (8 atoms): 7 s on 16 vCPUs (AMD EPYC).", "r²SCAN+rVV10 relaxation of a slab in our DFT code, 5 runs (72 to 264 atoms): 90 to 1,838 s each on 16 vCPUs (Intel Xeon).", "r²SCAN+rVV10 single point of a slab in our DFT code, 2 runs (264 atoms): 243 to 467 s each on 60 vCPUs (Intel Xeon).", "r²SCAN+rVV10 single point of a slab in our DFT code, 3 runs (72 to 192 atoms): 58 to 227 s each on 16 vCPUs (Intel Xeon)."]}